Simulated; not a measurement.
{"property": "how strain changes a point defect's energies", "host": "fluorite-type CaF2", "formula": "CaF2", "defect": "a vacancy of Ca paired with an interstitial H", "symbol": "v_Ca–H_i", "method": "Plane-wave PAW DFT, in a supercell of 120 sites with one k-point away from Γ, Gaussian smearing of 0.01 eV and no symmetry, at 0 K and without vibrations, dispersion or spin–orbit coupling. Each charge starts from its own lowest site, structure and spin, which a search of many sites, rebonded shapes and random moves had found in r²SCAN and HSE06, without strain and with an older build. HSE06 relaxed the atoms to 0.005 eV/Å without strain, and to 0.01 at each strain of the series. DD-r²SCAN, r²SCAN and HSEsol each moved the atoms again, without strain. Each method has its own lattice and elastic constants, and its cutoff's middle is 510 eV in HSE06, 570 eV in DD-r²SCAN, 570 eV in r²SCAN and 570 eV in HSEsol. DD-r²SCAN is a dielectric-dependent global hybrid on r²SCAN, whose 45.6% of exact exchange is the inverse of r²SCAN's optical permittivity. G₀W₀ gives only the slope of the host's gap, on r²SCAN's orbitals and lattice and among 4×4×4 k-points. Each relaxed cell was searched for lower electronic states, with an open shell's net spin held. A strained one starts from the unstrained structure and magnetic order, so another form may come lower under strain. Dipoles come from the stress less the perfect supercell's, averaged over the defect's own symmetry. Charged formation energies have Kumagai and Oba's correction, with r²SCAN's static permittivity and its slope in the strain. Their dipoles take the band edge's own slope, in place of the program's estimated offset.", "known_error": "Against measurements, and as a share of their mean size, HSE06 missed the volumes of 12 dopants in Si, Ge, GaAs and diamond by 20% on average, the pressure shifts of 16 levels in Si, Ge, GaAs and InP by 19%, and the traceless dipoles of 6 defects in Si and diamond by 26%, with every clear sign right. Most of those levels' shifts are largely the band's own. No other host was checked, and so no oxide or nitride.", "definitions": "Strain and stress are positive in tension. The conventional cell's a lies along x and its b in the plane of x and y, and tensors are listed as xx, yy, zz, yz, xz and xy. The elastic dipole is minus the formation energy's slope in the strain, with the atoms' chemical potentials fixed. The relaxation volume is that energy's slope in the pressure, where 1 Å³ is 6.24 meV/GPa. It's the crystal's change of volume at a fixed number of sites. An atom's listed neighbours are only its nearest, and may leave out bonds that are over about a tenth longer. So these volumes and the series leave out the new site that a vacancy's atom may take elsewhere, which its formation volume and enthalpy would include. A charged defect's values depend on where its electrons go, and have the Fermi level tied to the valence band's top unless they name the conduction band. Where a strain splits either edge, dipoles and slopes take its mean, while the series takes the highest valence state and the lowest conduction one. Under biaxial strain the crystal is a film on the named plane with a free face, and under uniaxial stress a bar along the named direction with free sides, both by linear elasticity. Slopes are for the printed orientation under each equivalent plane or direction. The series takes at each sign the one that lowers the energy most, as if the defect could turn. Each charge is oriented and turned by itself, so the difference of two charges' printed slopes needn't be a level's.", "notes": ["By the search it can also take the charge -3 and +1, at which it wasn't strained.", "All the methods share a supercell and k-point that needn't have the host's symmetry. Where an unpaired electron has nearly equal orbitals to choose from, that can pick one or turn the dipole.", "DD-r²SCAN has no value for the charge 0, since an atom moved 0.40 Å from HSE06's structure."], "host_crystal": {"space_group": "Fm-3m", "a_b_c_Å": {"HSE06": [5.468, 5.468, 5.468], "DD-r²SCAN": [5.404, 5.404, 5.404], "r²SCAN": [5.438, 5.438, 5.438], "HSEsol": [5.399, 5.399, 5.399]}, "volume_per_atom_Å3": {"HSE06": 13.62, "DD-r²SCAN": 13.15, "r²SCAN": 13.4, "HSEsol": 13.12}, "bulk_modulus_GPa": {"HSE06": 83, "DD-r²SCAN": 95, "r²SCAN": 89, "HSEsol": 91}, "elastic_constants_in_HSE06_GPa": {"C11": 165, "C12": 43, "C44": 32}, "band_gap_eV": {"HSE06": 9.34, "DD-r²SCAN": 12.89, "r²SCAN": 8.03, "HSEsol": 9.43}, "gap_under_pressure_meV_per_GPa": {"HSE06": 76.0, "DD-r²SCAN": 70.9, "r²SCAN": 67.1, "HSEsol": 69.1, "G₀W₀": 65.9}, "dipole_to_add_per_unit_charge_for_the_conduction_band_in_HSE06_eV": [6.3, 6.3, 6.3, 0.0, 0.0, 0.0]}, "states": [{"charge": 0, "net_spin_μB": 1, "structure_in_HSE06": {"point_group_within_0.04_Å": "m", "in_words": "One H lies between the sites, with 1 F at 1.07 Å and 1 F at 1.23 Å. A site of Ca, which in the perfect crystal has 8 neighbours at a mean 2.37 Å, is empty, with 4 F at 2.02 to 2.21 Å and 4 F at 2.63 to 2.67 Å from its middle. The host's other largest moves are F by 0.53 Å, F by 0.32 Å and F by 0.30 Å. The largest moments, in μB, are 0.52 on F and 0.45 on F.", "nearest_atoms_Å": ["H -0.56 -0.56 -0.01", "F -0.70 -0.69 -1.07", "F -0.76 -0.77 1.19", "F 1.86 1.86 0.86", "F 1.92 1.93 -1.09", "F -0.96 2.09 1.52", "F 2.09 -0.97 -1.50", "F 2.10 -0.96 1.55", "F -0.98 2.10 -1.53"]}, "Bader_charges_and_volumes_in_HSE06": "H +0.75 e and 1.0 Å³; the perfect host's Ca +1.71 e and 11.4 Å³; the perfect host's F -0.86 e and 14.6 Å³", "elastic_dipole_eV": {"HSE06": [5.5, 5.5, -2.0, -0.3, -0.3, -0.2], "r²SCAN": [4.9, 4.9, -3.5, -0.1, -0.1, -0.1], "HSEsol": [5.3, 5.3, -2.8, -0.1, -0.1, -0.1]}, "relaxation_volume_Å3": {"HSE06": 5.8, "r²SCAN": 3.7, "HSEsol": 4.6}, "slopes_of_the_formation_energy": {"meV_per_%_of_biaxial_strain": {"(0 0 1)": {"HSE06": -122, "r²SCAN": -117, "HSEsol": -121}, "(0 1 0), (1 0 0)": {"HSE06": -6, "r²SCAN": 14, "HSEsol": 5}}, "meV_per_%_of_strain_under_uniaxial_stress": {"[1 1 0]": {"HSE06": -29, "r²SCAN": -29, "HSEsol": -31}, "[1 -1 0]": {"HSE06": -34, "r²SCAN": -33, "HSEsol": -34}, "[1 0 -1], [0 1 -1]": {"HSE06": -6, "r²SCAN": 2, "HSEsol": 0}, "[0 1 1], [1 0 1]": {"HSE06": 3, "r²SCAN": 5, "HSEsol": 3}}}}, {"charge": -1, "net_spin_μB": 0, "structure_in_HSE06": {"point_group_within_0.1_Å": "m", "in_words": "One H lies between the sites, with 1 F at 1.06 Å and 1 F at 1.25 Å. A site of Ca, which in the perfect crystal has 8 neighbours at a mean 2.37 Å, is empty, with 2 F at 2.07 to 2.22 Å and 6 F at 2.61 to 2.64 Å from its middle. The host's other largest moves are F by 0.33 Å.", "nearest_atoms_Å": ["H -0.02 -0.56 -0.56", "F -1.07 -0.68 -0.68", "F 1.19 -0.77 -0.77", "F 1.54 2.06 2.06", "F -1.50 2.07 2.07", "F 1.53 -0.96 2.09", "F -1.50 2.09 -0.96", "F -1.50 -0.96 2.09", "F 1.53 2.09 -0.96"]}, "Bader_charges_and_volumes_in_HSE06": "H +0.75 e and 1.0 Å³", "elastic_dipole_eV": {"HSE06": [3.6, 6.5, 6.5, 0.2, -0.2, -0.2], "DD-r²SCAN": [3.5, 6.5, 6.5, 0.2, -0.3, -0.3], "r²SCAN": [2.8, 5.9, 5.9, 0.2, 0.0, 0.0], "HSEsol": [3.3, 6.4, 6.4, 0.2, 0.0, 0.0]}, "relaxation_volume_Å3": {"HSE06": 10.6, "DD-r²SCAN": 9.3, "r²SCAN": 8.7, "HSEsol": 9.4}, "relaxation_volume_with_the_Fermi_level_at_the_conduction_band_Å3": {"HSE06": -1.5, "DD-r²SCAN": -2.0, "r²SCAN": -2.1, "HSEsol": -1.7}, "slopes_of_the_formation_energy": {"meV_per_%_of_biaxial_strain": {"(0 0 1), (0 1 0)": {"HSE06": -67, "DD-r²SCAN": -63, "r²SCAN": -54, "HSEsol": -61}, "(1 0 0)": {"HSE06": -112, "DD-r²SCAN": -110, "r²SCAN": -102, "HSEsol": -109}}, "meV_per_%_of_strain_under_uniaxial_stress": {"[1 1 0], [1 0 1]": {"HSE06": -14, "DD-r²SCAN": -13, "r²SCAN": -14, "HSEsol": -16}, "[1 -1 0], [1 0 -1]": {"HSE06": -20, "DD-r²SCAN": -22, "r²SCAN": -14, "HSEsol": -16}, "[0 1 1]": {"HSE06": -32, "DD-r²SCAN": -33, "r²SCAN": -30, "HSEsol": -33}, "[0 1 -1]": {"HSE06": -26, "DD-r²SCAN": -28, "r²SCAN": -24, "HSEsol": -26}}}}], "levels": [{"transition": "(0/-1)", "above_the_valence_band_eV": {"HSE06": 1.47, "r²SCAN": 0.54, "HSEsol": 1.48}, "growth_of_its_distance_from_the_valence_band_meV_per_GPa": {"HSE06": 30, "r²SCAN": 31, "HSEsol": 30}, "growth_of_its_distance_from_the_conduction_band_meV_per_GPa": {"HSE06": 46, "r²SCAN": 36, "HSEsol": 39}}], "agreement_of_the_methods": "Each of the defect's volumes and slopes has 3 to 4 methods. Of the 15 that aren't close to zero, they differ on the sign of 1 (the biaxial slope for the charge 0 on (0 1 0)), and their range is a median 18% of the largest size. They agree on the order of the charges' volumes.", "series_in_HSE06": {"hydrostatic_pressure": {"volume_change_%": [-1.5, 0.0, 1.5], "pressure_GPa": [1.3, 0.0, -1.21], "band_gap_eV": [9.437, 9.341, 9.246], "charge_0": {"change_in_formation_energy_meV": [39, 0, -52], "mean_distance_from_H_to_its_1_nearest_F_Å": [1.072, 1.07, 1.06], "mean_distance_from_an_empty_site_of_Ca_to_its_neighbours_Å": [2.365, 2.39, 2.416]}, "charge_-1": {"change_in_formation_energy_meV": [77, 0, -86], "mean_distance_from_H_to_its_1_nearest_F_Å": [1.067, 1.063, 1.063], "mean_distance_from_an_empty_site_of_Ca_to_its_neighbours_Å": [2.479, 2.507, 2.534]}, "(0/-1)_above_the_valence_band_eV": [1.509, 1.471, 1.438]}, "biaxial_strain_on_(0 0 1)_unless_another_is_named": {"strain_%": [-2.0, -1.0, 0.0, 1.0, 2.0], "stress_GPa": [-3.94, -1.91, 0.0, 1.8, 3.49], "volume_change_per_unit_strain": 1.48, "band_gap_eV": [9.45, 9.402, 9.341, 9.188, 9.03], "rise_of_the_valence_top_beyond_its_mean_slope_meV": [63, 29, 0, 56, 113], "charge_0": {"plane": ["(0 1 0)", "(0 1 0)", null, "(0 0 1)", "(0 0 1)"], "change_in_formation_energy_meV": [-42, -8, 0, -134, -290], "mean_distance_from_H_to_its_1_nearest_F_Å": [1.104, 1.085, 1.07, 1.07, 1.087], "mean_distance_from_an_empty_site_of_Ca_to_its_neighbours_Å": [2.348, 2.369, 2.39, 2.423, 2.458]}, "charge_-1": {"plane": ["(0 0 1)", "(0 0 1)", null, "(1 0 0)", "(1 0 0)"], "change_in_formation_energy_meV": [29, 26, 0, -175, -371], "mean_distance_from_H_to_its_1_nearest_F_Å": [1.102, 1.083, 1.063, 1.069, 1.075], "mean_distance_from_an_empty_site_of_Ca_to_its_neighbours_Å": [2.458, 2.481, 2.507, 2.536, 2.567]}, "(0/-1)_above_the_valence_band_eV": [1.542, 1.506, 1.471, 1.43, 1.39]}, "uniaxial_stress_along_[1 1 0]_unless_another_is_named": {"strain_%": [-1.0, 0.0, 1.0], "stress_GPa": [-0.98, 0.0, 0.94], "volume_change_per_unit_strain": 0.38, "band_gap_eV": [9.358, 9.341, 9.302], "rise_of_the_valence_top_beyond_its_mean_slope_meV": [7, 0, 14], "charge_0": {"direction": ["[0 1 1]", null, "[1 -1 0]"], "change_in_formation_energy_meV": [-8, 0, -37], "mean_distance_from_H_to_its_1_nearest_F_Å": [1.054, 1.07, 1.067], "mean_distance_from_an_empty_site_of_Ca_to_its_neighbours_Å": [2.385, 2.39, 2.394]}, "charge_-1": {"direction": ["[1 1 0]", null, "[0 1 1]"], "change_in_formation_energy_meV": [4, 0, -48], "mean_distance_from_H_to_its_1_nearest_F_Å": [1.057, 1.063, 1.071], "mean_distance_from_an_empty_site_of_Ca_to_its_neighbours_Å": [2.5, 2.507, 2.516]}, "(0/-1)_above_the_valence_band_eV": [1.483, 1.471, 1.46]}}, "run_times": ["HSE06 relaxation and search for lower states of the perfect supercell, in the DFT code (120 atoms): 22 s on one H200.", "HSE06 relaxation and search for lower states, in the DFT code, 2 runs (120 atoms): 32 to 39 s each on one H200.", "HSE06 relaxations and searches for lower states under strain of the perfect supercell, in the DFT code, 7 runs (120 atoms): 34 to 66 s each on one H200.", "HSE06 relaxations and searches for lower states under strain, in the DFT code, 2 runs (120 atoms): 124 to 148 s each on one H200.", "DD-r²SCAN relaxation and search for lower states of the perfect supercell, in the DFT code (120 atoms): 37 s on one H200.", "DD-r²SCAN relaxation and search for lower states, in the DFT code, 2 runs (120 atoms): 35 to 55 s each on one H200.", "r²SCAN relaxation and search for lower states of the perfect supercell, in the DFT code (120 atoms): 142 s on 8 vCPUs (AMD EPYC).", "r²SCAN relaxation and search for lower states, in the DFT code, 2 runs (120 atoms): 188 to 329 s each on 8 vCPUs (Intel Xeon).", "HSEsol relaxation and search for lower states of the perfect supercell, in the DFT code (120 atoms): 39 s on one H200.", "HSEsol relaxation and search for lower states, in the DFT code, 2 runs (120 atoms): 35 to 40 s each on one H200."]}